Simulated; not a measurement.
{"formula": "RaSnTeO6", "space_group": "P312", "property": "orbital make-up of the electronic states", "method": {"name": "r²SCAN, with Löwdin's projections of the states", "program": "our DFT code", "known_error": "In our tests on 61 crystals, our DFT code and VASP agreed within 0.05 eV on a centre and 1 point on a share nine times in ten, but another choice of orbitals often changes a share by 10 to 60% of itself, and typically moves a centre by 0.1 eV, or by 0.3 for an early metal's d and 0.7 for a metal's p."}, "notes": ["Our DFT code projects the states on free atoms' orbitals, made orthogonal by Löwdin's method, and our own script averages over energy, so counts and shares are approximate.", "A shell's centre is the mean energy of the middle 80% of its filled states, over all its element's atoms, and its marks are the means around their 10% and 90% points. Its count includes its share of the bonds, so a formally empty shell has one too.", "What a shell has below the lowest energy that is counted, as in the 2s bands of N, O and F, is left out, so its count can be short.", "Energies are from the valence-band top, and states are counted down to −12 eV, or −17 for Sn 5s and Te 5s. A shell may have gaps between its marks, so its centre is a mean and needn't be a level. Weight in a distant band can pull a mark far out, and the centre too.", "The shares of the highest filled and the lowest empty state are means over any states that are degenerate with them. Those within 0.3 eV can differ, since a flatter band nearby can outweigh that state.", "The empty d shell of Ra is projected on for the shares, and not for the counts.", "The d shell of Ra is wide enough to take in part of the neighbours' states, so its weight in the filled states can be too high.", "These states are calculated without spin–orbit coupling, which would split Sn 5p and Te 5p.", "The remaining notes are on the crystal's structure and ground state.", "Nearly all the compounds of Ra from which the hull is built are copies of like elements' compounds, so a missing competing phase is likelier than usual.", "The gap in r²SCAN is typically 20 to 30% too narrow, by our tests."], "caution": "Some of these results are doubtful; see the notes after them.", "values": {"filled_shells": {"Sn 5s": {"electrons_per_atom": 0.7, "centre_eV": -5.86, "lower_mark_eV": -8.8, "upper_mark_eV": -5.0}, "Sn 5p": {"electrons_per_atom": 0.9, "centre_eV": -3.35, "lower_mark_eV": -5.3, "upper_mark_eV": -1.8}, "Te 5s": {"electrons_per_atom": 0.7, "centre_eV": -8.97, "lower_mark_eV": -9.5, "upper_mark_eV": -7.5}, "Te 5p": {"electrons_per_atom": 1.3, "centre_eV": -4.59, "lower_mark_eV": -5.3, "upper_mark_eV": -3.7}, "O 2p": {"electrons_per_atom": 5.1, "centre_eV": -1.84, "lower_mark_eV": -5.3, "upper_mark_eV": -0.3}}, "shares_within_0.3_eV_of_the_valence_band_top_percent": {"O 2p": 96, "Ra 6d": 1, "the rest": 3}, "shares_within_0.3_eV_of_the_conduction_band_bottom_percent": {"O 2p": 27, "Te 5s": 16, "Sn 5s": 11, "Ra 6d": 1, "the rest": 45}, "shares_of_the_highest_filled_state_percent": {"O 2p": 96, "the rest": 4}, "shares_of_the_lowest_empty_state_percent": {"O 2p": 24, "Te 5s": 15, "Sn 5s": 10, "Ra 6d": 1, "the rest": 50}}, "structure": {"cell": {"a": 5.367, "c": 5.964}, "sites": [["Ra", "1a", 0, 0, 0], ["Sn", "1d", "1/3", "2/3", 0.5], ["Te", "1f", "2/3", "1/3", 0.5], ["O", "6l", 0.3955, 0.0183, 0.6876]], "relaxed_in": "r²SCAN", "starting_structure": "a guess, made by putting other elements into another crystal's structure, with its cell estimated from like compounds, by learned potentials and a fit to DFT's volumes"}, "ground_state": {"method": "r²SCAN", "program": "our DFT code", "energy_above_hull_meV_per_atom": 0, "magnetic_order": "none"}, "notes_on_the_results": {"notes": ["The rest of the states lies in shells that aren't named, such as most elements' outer s, or in no orbital, as between the atoms. At the conduction-band bottom it is so large that the named shells are a poor description. Most metals' empty p shells aren't projected on, so their neighbours' counts and shares take in part of that weight."]}, "run_times": {"this_property": ["Our DFT code, r²SCAN single point with density of states, 2 runs (9 atoms, 180 k-points, 1,440-point k-mesh for the density of states): 29 to 34 s each on 16 vCPUs (Intel Xeon).", "Of these, the runs added for the analysis of the shells (methods run: r²SCAN) used 7.7 vCPU-minutes.", "Of these, the runs added for the analysis of the band edges (methods run: r²SCAN) used 9.1 vCPU-minutes.", "A calculation may also rest on runs that weren't added for it."]}}